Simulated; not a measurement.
{"formula": "Fr2NbAtBr5", "space_group": "I4mm", "property": "effective masses", "method": {"name": "r²SCAN+rVV10 without spin–orbit coupling or phonons, as the bare bands' conductivity masses, averaged over each edge's carriers at 300 K", "program": "The DFT code and BoltzTraP2 26.3.1", "known_error": "We have no test on magnets, whose masses depend strongly on the functional."}, "notes": ["A carrier's mass is the harmonic mean over directions.", "The distance to the next band is the least at one k-point, among the states within 0.1 eV of the edge.", "The masses are averaged over magnetic domains.", "A density-of-states mass is that of one band with both spins which would hold as many carriers.", "Spin–orbit coupling on its heavy atoms can change the masses markedly.", "The moments are held in their order, which a real crystal may have lost at 300 K. Another order, even of nearly the same energy, can halve or double a heavy mass.", "Coordinates of k are in the reciprocal axes of the conventional cell.", "The remaining notes are on the crystal's structure and ground state.", "Nearly all the compounds of At and Fr from which the hull is built are copies of like elements' compounds, so a missing competing phase is likelier than usual.", "Spin–orbit coupling, left out unless a result names it, is strong in At. In our r²SCAN tests it raised four astatides' formation energies by 0.2 eV per At atom, lowered KAtF₄'s by as much, and narrowed the astatides' gaps by up to 0.9 eV.", "Without a U, the gap in r²SCAN+rVV10 of a compound with moments on an open d shell can be several times too narrow.", "r²SCAN+rVV10 can choose the wrong magnetic order, or give one to a crystal that really has none."], "caution": "Some of these results are doubtful; see the notes after them.", "values": {"electron_mass_mₑ": 2.2, "electron_masses_by_direction_mₑ": {"in the ab plane": 1.8, "along c": 4.2}, "electron_density_of_states_mass_mₑ": 1.5, "effective_density_of_conduction_states_at_300_K_per_cm3": 4.7e+19, "conduction_bottom_at": "zone-boundary point k = (0, 0, 1)", "distance_to_the_next_conduction_band_of_its_spin_eV": 0.04, "distance_to_the_conduction_bottom_of_the_other_spin_eV": 0.45, "hole_mass_mₑ": 1.7, "hole_masses_by_direction_mₑ": {"in the ab plane": 1.7, "along c": 1.8}, "hole_density_of_states_mass_mₑ": 1.1, "effective_density_of_valence_states_at_300_K_per_cm3": 2.8e+19, "valence_top_at": "zone-boundary point k = (0, 0, 1)", "distance_to_the_next_valence_band_of_its_spin_eV": 1.52, "distance_to_the_valence_top_of_the_other_spin_eV": 1.05}, "structure": {"cell": {"a": 7.855, "c": 10.919}, "sites": [["Fr", "4b", 0, 0.5, 0], ["Nb", "2a", 0, 0, 0.2494], ["At", "2a", 0, 0, 0.5161], ["Br", "2a", 0, 0, 0.0107], ["Br", "8c", 0.2323, 0.2323, 0.2517]], "relaxed_in": "r²SCAN+rVV10", "starting_structure": "a guess, made by putting other elements into another crystal's structure, with its cell estimated from like compounds, by learned potentials and a fit to DFT's volumes"}, "ground_state": {"method": "r²SCAN+rVV10", "program": "dft", "energy_above_hull_meV_per_atom": 11, "magnetic_order": "ferromagnetic"}, "notes_on_the_results": {"notes": ["The gap of these bands, 0.14 eV, is well under HSE06's, 1.16, so their edges may be other states than the real ones, or have other shapes.", "The remaining notes are on the crystal's structure and ground state.", "A distortion to a lower symmetry shifts atoms by up to 0.02 Å, which is averaged out in the structure that is given."]}, "run_times": {"this_property": ["r²SCAN+rVV10 single point with band energies, 5 runs (9 atoms, 5×5×5 k-mesh, spin-polarised): from 46 s (bands at 38 k-points) to 2.9 min (bands at 320 k-points) on 16 vCPUs (Intel Xeon), summing to 10 min.", "BoltzTraP2, band interpolation and Boltzmann transport (9 atoms, 4 bands, 229 irreducible k-points): 3 s on 4 vCPUs (Intel Xeon).", "Together these used 2.7 vCPU-hours."]}}